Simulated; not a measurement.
{"formula": "Ra2BiScO6", "space_group": "Fm-3m", "property": "orbital make-up of the electronic states", "method": {"name": "r²SCAN, with Löwdin's projections of the states", "program": "our DFT code", "known_error": "In our tests on 61 crystals, our DFT code and VASP agreed within 0.05 eV on a centre and 1 point on a share nine times in ten, but another choice of orbitals often changes a share by 10 to 60% of itself, and typically moves a centre by 0.1 eV, or by 0.3 for an early metal's d and 0.7 for a metal's p."}, "notes": ["Our DFT code projects the states on free atoms' orbitals, made orthogonal by Löwdin's method, and our own script averages over energy, so counts and shares are approximate.", "A shell's centre is the mean energy of the middle 80% of its filled states, over all its element's atoms, and its marks are the means around their 10% and 90% points. Its count includes its share of the bonds, so a formally empty shell has one too.", "What a shell has below the lowest energy that is counted, as in the 2s bands of N, O and F, is left out, so its count can be short.", "Energies are from the valence-band top, and states are counted down to −12 eV, or −17 for Bi 6s. A shell may have gaps between its marks, so its centre is a mean and needn't be a level. Weight in a distant band can pull a mark far out, and the centre too.", "The shares of the highest filled and the lowest empty state are means over any states that are degenerate with them. Those within 0.3 eV can differ, since a flatter band nearby can outweigh that state.", "The rest of the states lies in shells that aren't named, such as most elements' outer s, or in no orbital, as between the atoms. Most metals' empty p shells aren't projected on, so their neighbours' counts and shares take in part of that weight.", "The empty d shell of Ra is projected on for the shares, and not for the counts.", "The d shells of Ra and Sc are wide enough to take in part of the neighbours' states, so their weight in the filled states can be too high.", "These states are calculated without spin–orbit coupling, which would split Bi 6p.", "The remaining notes are on the crystal's structure and ground state.", "Nearly all the compounds of Ra from which the hull is built are copies of like elements' compounds, so a missing competing phase is likelier than usual.", "The gap in r²SCAN is typically 20 to 30% too narrow, by our tests."], "structure": {"cell": {"a": 8.48}, "sites": [["Ra", "8c", 0.25, 0.25, 0.25], ["Bi", "4a", 0, 0, 0], ["Sc", "4b", 0.5, 0.5, 0.5], ["O", "24e", 0.2496, 0, 0]], "relaxed_in": "r²SCAN", "starting_structure": "a guess, made by putting other elements into another crystal's structure, with its cell estimated from like compounds, by learned potentials and a fit to DFT's volumes"}, "values": {"filled_shells": {"Bi 6s": {"electrons_per_atom": 0.9, "centre_eV": -8.5, "lower_mark_eV": -8.7, "upper_mark_eV": -8.4}, "Bi 6p": {"electrons_per_atom": 1.1, "centre_eV": -3.73, "lower_mark_eV": -5.1, "upper_mark_eV": -2.9}, "Sc 3d": {"electrons_per_atom": 1.3, "centre_eV": -2.17, "lower_mark_eV": -5.4, "upper_mark_eV": -1.2}, "O 2p": {"electrons_per_atom": 5.1, "centre_eV": -1.46, "lower_mark_eV": -4.3, "upper_mark_eV": -0.3}}, "shares_within_0.3_eV_of_the_valence_band_top_percent": {"O 2p": 96, "Ra 6d": 1, "the rest": 3}, "shares_within_0.3_eV_of_the_conduction_band_bottom_percent": {"O 2p": 43, "Bi 6s": 29, "Sc 3d": 17, "the rest": 11}, "shares_of_the_highest_filled_state_percent": {"O 2p": 99, "the rest": 1}, "shares_of_the_lowest_empty_state_percent": {"O 2p": 37, "Bi 6s": 30, "Sc 3d": 24, "the rest": 8}}, "ground_state": {"method": "r²SCAN", "program": "our DFT code", "energy_above_hull_meV_per_atom": 0, "magnetic_order": "none"}, "run_times": {"this_property": ["Our DFT code, r²SCAN single point with density of states, 2 runs (10 atoms, 5×5×5 k-mesh, 12×12×12 k-mesh for the density of states): 4 s each on 16 vCPUs (AMD EPYC).", "Of these, the runs added for the analysis of the shells (methods run: r²SCAN) used 64 vCPU-seconds.", "Of these, the runs added for the analysis of the band edges (methods run: r²SCAN) used 64 vCPU-seconds.", "A calculation may also rest on runs that weren't added for it."]}}